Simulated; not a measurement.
{"material": "Pnnm CaBr₂(010) on I4/mmm Ca₄As₂O(001)", "family": "junctions of semiconductors and insulators", "design": {"substrate": "Ca4As2O", "film": "CaBr2", "fit": 1}, "method": "One abrupt interface between two stoichiometric slabs in vacuum, at 0 K, with the film strained to the substrate. Indices are on the axes of each space group's standard setting. Each crystal was relaxed beforehand in r²SCAN+rVV10 in VASP. The learned potential PET-MAD ranked its faces and endings, and with D3 chose the arrangement, and but for magnetic metals and some other magnets set the film's thinning and inner displacements and each slab's far face, which DFT holds as they are. r²SCAN+rVV10 in our DFT code (PAW, 480 eV, dipole correction) relaxed up to 6 Å on each side of the interface, and the same atoms of each slab alone, for up to three pairs of endings. The values are those of the pair with the highest work of separation less the cost of its two cuts, which is the potential's less what the bare slabs gain in DFT. Band edges are those of the unstrained bulk crystals in HSE06, plus any spin–orbit shift from r²SCAN in VASP, lined up by the atoms' potentials in each slab's middle, and followed to the interface along any field there.", "check_against_measurements": {"summary": "The valence offsets were compared with published measurements on 103 pairs, whatever face was measured, and the conduction offsets on 40, many of them derived from measured gaps. They were 0.91 and 0.93 eV off (root mean square). Half of the valence offsets were within 0.38 eV, but 19 missed by over 1 eV, and the worst by 3.9 eV. Sorted afterwards, those with a face that is said to be made neutral by a partly filled plane, or with a warning of a field, did no better than predicting no change, and those with a gap of over 6 eV were about 1.2 eV off. The work and the dipole are unchecked. About a fifth of the library was added after this comparison: most of its magnets, ordered alloys and semimetals, every crystal of over 24 atoms, and those with Pr, Nd or a noble gas.", "properties": {"valence offset": {"bar": "missed, with a mean error in a change of 0.92 eV, against a bar of 0.35 and 1.76 for predicting no change", "least_change_taken_as_resolved": "0.95 eV"}, "conduction offset": {"bar": "missed, with a mean error in a change of 0.70 eV, against a bar of 0.35 and 1.42 for predicting no change", "least_change_taken_as_resolved": "0.95 eV"}}}, "known_limit": "Our DFT code often warns that a k-mesh, which is shifted off Γ, lacks the crystal's symmetry. For 107 bulk crystals with that warning, the HSE06 gaps were within 0.1 eV of VASP's. Its effect on the slabs is untested.", "warnings": ["Nothing tests how far the two crystals would react in time, or whether this interface could be grown. Other faces, endings or oxygen contents can give very different values."], "substrate": {"formula": "Ca4As2O", "space_group": "I4/mmm", "lattice_lengths_A": [4.53, 4.53, 15.358], "face": "(001)", "cells_in_the_ending": 1, "outer_planes_before_relaxing": "Ca, As at 0.5 Å, Ca₂O at 2.6 Å", "on_the_relaxed_bare_face": "each element's outermost atom lies at a depth of 0.0 Å for Ca, 0.4 Å for As and 2.5 Å for O", "hse06_gap_eV": 1.86, "r2scan_rvv10_gap_without_spin_orbit_coupling_eV": 1.55, "spin_orbit_coupling_included": true, "bare_ionisation_energy_eV": 3.91, "bare_electron_affinity_eV": 2.05}, "film": {"formula": "CaBr2", "space_group": "Pnnm", "lattice_lengths_A": [6.596, 6.896, 4.333], "face": "(010)", "cells_in_the_ending": 1, "outer_planes_before_relaxing": "Br, Ca at 1.2 Å, Br at 2.4 Å", "on_the_relaxed_bare_face": "each element's outermost atom lies at a depth of 0.0 Å for Br and 1.4 Å for Ca", "note": "The lattice lengths are the unstrained crystal's, and the bare levels the strained film's.", "hse06_gap_eV": 5.89, "r2scan_rvv10_gap_without_spin_orbit_coupling_eV": 5.06, "spin_orbit_coupling_included": true, "bare_ionisation_energy_eV": 8.09, "bare_electron_affinity_eV": 2.21}, "fit": "3 cells of CaBr₂(010) on 4 of Ca₄As₂O(001), with [100] along [1-10], in 82.1 Å² and 138 atoms; the film is strained by −1.4% and −2.9% in the plane and +2.6% along its normal", "values": {"valence_offset_eV": -3.15, "conduction_offset_eV": 0.87, "work_of_separation_J_per_m2": 0.26, "shortest_distance_across_A": 3.06, "interface_dipole_eV": 1.03, "alignment": "straddling (type I), with the lower conduction edge in Ca₄As₂O and the higher valence edge in Ca₄As₂O"}, "standard_errors": {}, "definitions": {"valence_offset_eV": "The film's valence edge less the substrate's.", "conduction_offset_eV": "The film's conduction edge less the substrate's.", "work_of_separation_J_per_m2": "The energy to part the interface into two relaxed slabs, with the film still strained.", "shortest_distance_across_A": "The shortest distance between an atom of the substrate and one of the film.", "interface_dipole_eV": "How far joining raises the film's levels against the substrate's, from where a common vacuum level puts them."}, "search": ["the learned potential PET-MAD, with D3's dispersion, relaxed 32 placings, and has a work of separation of 0.32 J/m² for this one", "Ca₄As₂O ends, before relaxing and in one cell of its face, in Ca, As at 0.5 Å, Ca₂O at 2.6 Å", "CaBr₂ ends, before relaxing and in one cell of its face, in Br, Ca at 1.2 Å, Br at 2.4 Å"], "other_endings": [], "bonding": "shortest distance across 3.06 Å (Br–Ca, the film's atom first); contacts within 1.17 times their covalent radii and 0.7 Å of both atoms' shortest: Br–Ca 3.7 per nm² at 3.06–3.17 Å, Ca–As 1.2 per nm² at 3.31 Å", "structure": {"cell_A": [[4.53, 4.53, 0.0], [-9.061, 9.061, 0.0], [0.0, 0.0, 57.6]], "symbols": "Ca As Ca Ca O As Ca Ca As Ca Ca O As Ca Ca As Ca Ca O As Ca Ca As Ca Ca O As Ca Ca As Ca Ca O As Ca Ca As Ca Ca O As Ca Ca As Ca Ca O As Ca Ca As Ca Ca O As Ca Ca As Ca Ca O As Ca Ca As Ca Ca O As Ca Ca As Ca Ca O As Ca Ca As Ca Ca O As Ca Br Ca Br Br Ca Br Br Ca Br Br Ca Br Br Ca Br Br Ca Br Br Ca Br Br Ca Br Br Ca Br Br Ca Br Br Ca Br Br Ca Br Br Ca Br Br Ca Br Br Ca Br Br Ca Br Br Ca Br Br Ca Br", "substrate_atoms": 84, "positions_from_the_learned_potential_A": [[-4.53, 4.53, 7.26], [-2.27, 6.79, 7.67], [-2.27, 4.53, 9.78], [-4.53, 6.8, 9.78], [-0.0, 9.06, 9.73], [-2.27, 6.8, 11.88], [-4.53, 4.53, 12.41], [-2.27, 6.8, 14.83], [-4.53, 4.53, 15.36], [-4.53, 6.8, 17.46], [-2.27, 4.53, 17.46], [-2.27, 6.8, 17.46], [-0.0, 9.06, 19.56], [-2.27, 6.8, 20.09], [-4.53, 4.53, 22.51], [-2.27, 6.8, 23.04], [-2.25, 4.53, 25.15], [-4.51, 6.79, 25.14], [-4.53, 4.54, 25.19], [-2.23, 6.8, 27.2], [-4.49, 4.57, 27.69], [-4.53, 9.06, 7.26], [-2.27, 11.32, 7.67], [-2.27, 9.06, 9.78], [-4.53, 11.33, 9.78], [-4.53, 9.06, 9.73], [-2.27, 11.33, 11.88], [-4.53, 9.06, 12.41], [-6.8, 6.8, 14.83], [-4.53, 9.06, 15.36], [-4.53, 11.33, 17.46], [-2.27, 9.06, 17.46], [-6.8, 6.8, 17.46], [-4.53, 9.06, 19.56], [-6.8, 6.8, 20.09], [-4.53, 9.06, 22.51], [-6.8, 6.8, 23.04], [-2.26, 9.04, 25.16], [-4.53, 11.33, 25.15], [-4.53, 9.05, 25.23], [-2.32, 11.3, 27.4], [-4.53, 9.04, 27.67], [0.0, 0.0, 7.26], [2.26, 2.26, 7.67], [-6.8, 9.06, 9.78], [-0.0, 2.27, 9.78], [-4.53, 13.59, 9.73], [2.27, 2.27, 11.88], [0.0, 0.0, 12.41], [2.27, 2.27, 14.83], [0.0, 0.0, 15.36], [0.0, 2.27, 17.46], [-6.8, 9.06, 17.46], [2.27, 2.27, 17.46], [4.53, 4.53, 19.56], [2.27, 2.27, 20.09], [0.0, 0.0, 22.51], [2.27, 2.27, 23.04], [-6.8, 9.09, 25.15], [-0.01, 2.28, 25.15], [-9.05, 9.06, 25.16], [2.28, 2.3, 27.18], [0.0, 0.0, 27.67], [0.0, 4.53, 7.26], [2.26, 6.79, 7.67], [2.26, 4.53, 9.78], [-0.0, 6.8, 9.78], [-0.0, 4.53, 9.73], [2.27, 6.8, 11.88], [0.0, 4.53, 12.41], [-2.27, 2.27, 14.83], [0.0, 4.53, 15.36], [0.0, 6.8, 17.46], [2.27, 4.53, 17.46], [-2.27, 2.27, 17.46], [-0.0, 4.53, 19.56], [-2.27, 2.27, 20.09], [0.0, 4.53, 22.51], [-2.27, 2.27, 23.04], [2.25, 4.53, 25.14], [0.01, 6.78, 25.16], [-0.01, 4.52, 25.1], [2.24, 6.76, 27.24], [-0.03, 4.49, 27.81], [2.32, 4.1, 50.34], [-0.02, 4.79, 48.95], [0.25, 2.04, 47.97], [1.06, 5.86, 46.55], [-0.81, 0.97, 45.52], [-1.27, 3.53, 44.29], [2.5, 4.29, 43.21], [-0.05, 4.75, 41.98], [0.41, 2.2, 40.76], [1.17, 5.97, 39.68], [-0.81, 0.98, 38.45], [-1.27, 3.53, 37.22], [2.5, 4.29, 36.14], [-0.03, 4.76, 35.05], [0.3, 2.08, 34.03], [0.97, 5.75, 32.51], [-0.84, 1.02, 31.76], [-1.26, 3.61, 30.63], [-0.71, 7.12, 50.34], [-3.04, 7.81, 48.95], [-2.77, 5.06, 47.97], [-1.96, 8.88, 46.55], [-3.83, 3.99, 45.52], [-4.29, 6.55, 44.29], [-0.52, 7.31, 43.21], [-3.07, 7.77, 41.98], [-2.61, 5.22, 40.76], [-1.85, 8.99, 39.68], [-3.83, 4.0, 38.45], [-4.29, 6.55, 37.22], [-0.52, 7.31, 36.14], [-3.14, 7.8, 34.93], [-2.71, 5.11, 34.08], [-2.11, 8.77, 32.33], [-3.81, 3.97, 31.85], [-4.26, 6.22, 30.29], [-3.73, 10.14, 50.34], [-6.06, 10.83, 48.95], [-5.79, 8.08, 47.97], [-4.98, 11.9, 46.55], [-6.85, 7.02, 45.52], [-7.31, 9.57, 44.29], [-3.54, 10.33, 43.21], [-6.09, 10.79, 41.98], [-5.63, 8.24, 40.76], [-4.87, 12.01, 39.68], [-6.85, 7.02, 38.45], [-7.31, 9.57, 37.22], [-3.54, 10.33, 36.14], [-6.07, 10.72, 34.92], [-5.74, 8.11, 33.61], [-5.07, 11.78, 32.35], [-6.91, 6.92, 31.06], [-7.6, 9.55, 30.28]], "relaxed_positions_A": [[-4.53, 4.53, 7.26], [-2.27, 6.79, 7.67], [-2.27, 4.53, 9.78], [-4.53, 6.8, 9.78], [-0.0, 9.06, 9.73], [-2.27, 6.8, 11.88], [-4.53, 4.53, 12.41], [-2.27, 6.8, 14.83], [-4.53, 4.53, 15.36], [-4.53, 6.8, 17.46], [-2.27, 4.53, 17.46], [-2.27, 6.8, 17.46], [0.0, 9.06, 19.56], [-2.27, 6.8, 20.09], [-4.53, 4.53, 22.51], [-2.27, 6.8, 23.04], [-2.26, 4.53, 25.15], [-4.5, 6.79, 25.14], [-4.53, 4.55, 25.22], [-2.22, 6.82, 27.2], [-4.5, 4.57, 27.67], [-4.53, 9.06, 7.26], [-2.27, 11.32, 7.67], [-2.27, 9.06, 9.78], [-4.53, 11.33, 9.78], [-4.53, 9.06, 9.73], [-2.27, 11.33, 11.88], [-4.53, 9.06, 12.41], [-6.8, 6.8, 14.83], [-4.53, 9.06, 15.36], [-4.53, 11.33, 17.46], [-2.27, 9.06, 17.46], [-6.8, 6.8, 17.46], [-4.53, 9.06, 19.56], [-6.8, 6.8, 20.09], [-4.53, 9.06, 22.51], [-6.8, 6.8, 23.04], [-2.26, 9.05, 25.17], [-4.55, 11.33, 25.16], [-4.54, 9.05, 25.26], [-2.33, 11.29, 27.44], [-4.56, 9.03, 27.67], [0.0, 0.0, 7.26], [2.26, 2.26, 7.67], [-6.8, 9.06, 9.78], [-0.0, 2.27, 9.78], [-4.53, 13.59, 9.73], [2.27, 2.27, 11.88], [0.0, 0.0, 12.41], [2.27, 2.27, 14.83], [0.0, 0.0, 15.36], [0.0, 2.27, 17.46], [-6.8, 9.06, 17.46], [2.27, 2.27, 17.46], [4.53, 4.53, 19.56], [2.27, 2.27, 20.09], [0.0, 0.0, 22.51], [2.27, 2.27, 23.04], [-6.8, 9.09, 25.14], [-0.0, 2.28, 25.15], [-9.05, 9.06, 25.19], [2.29, 2.31, 27.19], [0.0, 0.03, 27.66], [0.0, 4.53, 7.26], [2.26, 6.79, 7.67], [2.26, 4.53, 9.78], [-0.0, 6.8, 9.78], [-0.0, 4.53, 9.73], [2.27, 6.8, 11.88], [0.0, 4.53, 12.41], [-2.27, 2.27, 14.83], [0.0, 4.53, 15.36], [0.0, 6.8, 17.46], [2.27, 4.53, 17.46], [-2.27, 2.27, 17.46], [0.0, 4.53, 19.56], [-2.27, 2.27, 20.09], [0.0, 4.53, 22.51], [-2.27, 2.27, 23.04], [2.25, 4.54, 25.15], [0.0, 6.79, 25.16], [-0.01, 4.53, 25.13], [2.23, 6.75, 27.28], [-0.04, 4.5, 27.79], [2.3, 4.06, 50.29], [-0.04, 4.75, 48.9], [0.23, 1.99, 47.92], [1.04, 5.82, 46.5], [-0.83, 0.93, 45.47], [-1.29, 3.48, 44.24], [2.48, 4.24, 43.16], [-0.07, 4.71, 41.93], [0.39, 2.15, 40.71], [1.15, 5.93, 39.63], [-0.83, 0.93, 38.4], [-1.29, 3.48, 37.17], [2.48, 4.24, 36.09], [-0.06, 4.7, 34.95], [0.28, 2.02, 33.97], [1.04, 5.8, 32.55], [-0.83, 1.0, 31.62], [-1.13, 3.67, 30.65], [-0.72, 7.08, 50.29], [-3.06, 7.77, 48.9], [-2.79, 5.01, 47.92], [-1.98, 8.84, 46.5], [-3.85, 3.95, 45.47], [-4.31, 6.5, 44.24], [-0.54, 7.26, 43.16], [-3.09, 7.73, 41.93], [-2.63, 5.17, 40.71], [-1.87, 8.95, 39.63], [-3.85, 3.95, 38.4], [-4.31, 6.5, 37.17], [-0.54, 7.26, 36.09], [-3.16, 7.77, 34.81], [-2.75, 5.06, 34.02], [-2.06, 8.8, 32.3], [-3.78, 3.96, 31.7], [-4.2, 6.28, 30.27], [-3.74, 10.1, 50.29], [-6.08, 10.79, 48.9], [-5.81, 8.03, 47.92], [-5.0, 11.86, 46.5], [-6.87, 6.97, 45.47], [-7.33, 9.52, 44.24], [-3.56, 10.28, 43.16], [-6.11, 10.75, 41.93], [-5.65, 8.19, 40.71], [-4.89, 11.97, 39.63], [-6.87, 6.97, 38.4], [-7.33, 9.52, 37.17], [-3.56, 10.28, 36.09], [-6.08, 10.68, 34.79], [-5.74, 8.08, 33.57], [-5.02, 11.78, 32.29], [-6.94, 6.84, 30.74], [-7.53, 9.56, 30.26]], "largest_force_eV_per_A": 0.041}, "run_times": ["structure search with the learned potential PET-MAD and D3 (138 atoms): 134 s on 16 vCPUs (AMD EPYC).", "r²SCAN+rVV10 potentials and edges of a bulk crystal in our DFT code, 2 runs (6 to 7 atoms): 4 to 5 s each on 16 vCPUs (AMD EPYC).", "HSE06 band edges of a bulk crystal in our DFT code, 2 runs (6 to 7 atoms): 7 to 9 s each on 16 vCPUs (AMD EPYC).", "r²SCAN+rVV10 relaxation of a slab in our DFT code, 3 runs (54 to 138 atoms): 67 to 874 s each on 16 vCPUs (Intel Xeon).", "r²SCAN+rVV10 single point of a slab in our DFT code, 3 runs (54 to 138 atoms): 39 to 180 s each on 16 vCPUs (Intel Xeon)."]}